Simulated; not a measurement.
{"reaction": "CoCp(CO)2 + Si(NH2)4 → Co(NH2)(CO)2 + Si(NH2)3(cyclo[CHCHCHCHCH])", "site": "Si(NH2)4 stands for an amino group. The surface is silicon nitride.", "what": "Exchange. It breaks Co–C and Si–N, and makes Co–N and Si–C.", "abbreviations": {"Cp": "cyclopentadienyl, C5H5"}, "about": "In area-selective deposition, unwanted growth often starts at a few sites or flaws of the surface that should stay bare. This is one first reaction at such a site, of a precursor, a fragment of one, an inhibitor, a co-reactant or a by-product. The second reactant is a small molecule that stands for one site of a surface, and its other groups only cap the bonds that would go on into the solid. It's free in the gas, so it lacks the solid's stiffness, crowding and neighbouring sites, and a cap that bends round and binds can set a value or a trend. Each molecule is taken as a monomer, though some dimerise, as many of Al's do. The entropies and rates are those of two free molecules, so they don't give a chance of sticking to a surface. The reaction was listed by rule, so the same pair may react faster in another way, and its molecules may never have been made. A complex may be held by a cap, and needn't be the lowest. Formulas show which atoms were joined at the start, and no multiple bonds.", "method": {"program": "PySCF 2.15.1, in Gaussian basis sets with density fitting. Elements beyond Kr have scalar-relativistic core potentials, and lighter ones no relativity.", "search": "The learned potential OrbMol-v2 searched each molecule's shapes, conformers and spins. It sought the path from random guesses with the bonds half made, and by drawing the free molecules together, and followed each saddle down on both sides. Isomers of one complex are taken to interconvert freely.", "structures": "The lowest few forms of each molecule and the lowest path's saddles were relaxed in ωB97X-D3(BJ), in def2-TZVP with def2-SVP on C and H. So were that path's intermediates, and the reactants' complex and the deepest one where the potential binds them by over 34 kJ/mol, in one whole spin. That functional also gave the harmonic vibrations (by finite differences), the dipoles, the Mayer bond orders and the Hirshfeld charges, whose free atoms are spherical, spin-restricted Hartree–Fock ones.", "energies": "Single points on those structures in def2-TZVPD, with no counterpoise correction. ωB97M-V is the main method, and each molecule has the spin that is lowest in it. Open shells are unrestricted, and so is a singlet saddle, pair's complex or molecule with a partly filled d shell, where ωB97X-D3(BJ) finds that lower. Those states were tested for stability only in that functional, from which the others start. The d⁰ molecules of Cr, Ru and Os were tested too, unless a doubt says otherwise, but are taken as open shells only where all four functionals prefer that by 8 kJ/mol or more, since exact exchange favours it. Other singlet molecules are restricted and untested. r²SCAN has no exact exchange, and usually puts barriers too low. Spin–orbit coupling is left out, but for the levels of free O, OH and halogen atoms, which are from separate first-order PBE0 runs in our DFT code.", "CCSD(T)": "On restricted Hartree–Fock orbitals with a frozen core, in def2-TZVPP, plus MP2's change on going to def2-QZVPP. It isn't extrapolated to a complete basis. Transition metals' outer s and p shells, and the d shells of Ga to Br and In to I, are correlated in these valence bases with no counterpoise correction, which overbinds their saddles and complexes (by up to 26 kJ/mol, or 39%, in a few tests in MP2).", "thermal_terms": "Ideal gases at 1 bar, of rigid rotors with unscaled harmonic vibrations, each in one conformer. The entropy of modes under about 100 cm⁻¹ is damped by Grimme's formula. All the methods share these terms.", "rates": "Transition-state theory from the free reactants over each saddle, with Eckart's tunnelling. That is in series with their meeting, as hard spheres 5 Å across, and with the products' parting, by detailed balance with such a meeting (or for a single product, with its falling apart at kT/h). They're forward rates, in the limit of high pressure, with any complex in a steady state. An error of 10 kJ/mol changes one eightfold at 300 °C. The shared entropies' error can be tenfold too, and isn't in the spread."}, "known_errors": ["Against measurements on small molecules, ωB97M-V missed three of our five marks. Its reaction enthalpies are off by 7 kJ/mol on average (8%) in 27 cases with no transition metal, which passed, and by 20 (24%) in 14 with one, which missed. Its 16 rates of abstraction are off threefold on average, which passed. Its 12 other rates are off twentyfold, and their changes between like cases by 106%, which missed. The worst are its only two of transition metals: Ti(NMe2)4 with NH3 is ten million times too slow, for no known reason, and Fe(CO)4 with H2, which changes spin, 20,000 times too fast. Its 20 activation energies are off by 7 kJ/mol (42%), which missed. In that order CCSD(T), which lacks that Ti case, is off by 6%, 16%, elevenfold, eightfold and 21%. Four more cases have no calculated rate. Nearly all the rates are of silanes and germanes, and none is of Mo, W, Ru, Rh or Ir, nor of an exchange between centres, a silylation, an addition to an oxo or a transfer of O.", "In 47 random cases with a rate, most of them small, a separate search from other random starts gave one over ten times higher in 1 (2%), by 300,000 times, and over ten times lower in 2.", "DFT refines only the potential's lowest saddle for a stage, unless that fails. ", "No site's model was checked against a measurement on a surface. So a small difference between two sites may be chance."], "molecules": {"CoCp(CO)2": {"spin": "singlet", "reacting_bonds": ["Co–C 2.06 Å, order 0.51; summed over that group's 5 donor atoms, 2.08"], "charges_e": ["Co -0.00"], "dipole_D": 2.05, "symmetry_number": 1}, "Si(NH2)4": {"spin": "singlet", "reacting_bonds": ["Si–N 1.72 Å, order 1.18"], "charges_e": ["Si +0.46"], "dipole_D": 0.01, "symmetry_number": 4}, "Co(NH2)(CO)2": {"spin": "triplet", "other_spins_over_it_kJ_mol": {"singlet, as one determinant that mixes spins (⟨S²⟩ is 0.54 in ωB97M-V), so the pure spin's gap can be twice this": {"ωB97M-V": 24.8, "PW6B95-D3(BJ)": 17.5, "PBE0-D3(BJ)": 19.1, "r²SCAN-D4": -3.6}}, "reacting_bonds": ["Co–N 1.84 Å, order 0.86"], "charges_e": ["Co +0.18"], "dipole_D": 0.74, "symmetry_number": 2}, "Si(NH2)3(cyclo[CHCHCHCHCH])": {"spin": "singlet", "reacting_bonds": ["Si–C 1.91 Å, order 0.92"], "charges_e": ["Si +0.45"], "dipole_D": 1.3, "symmetry_number": 1}}, "reaction_enthalpy_at_298_K_kJ_mol": {"ωB97M-V": 213.7, "PW6B95-D3(BJ)": 222.8, "PBE0-D3(BJ)": 212.8, "r²SCAN-D4": 255.9, "CCSD(T)": 293.4, "range": "80.6 kJ/mol, 34% of their mean size", "signs": "agree"}, "of_which_zero_point_kJ_mol": -17.3, "reaction_entropy_at_298_K_J_mol_K": 72.9, "ωB97M-V_reaction_free_energy_at_1_bar_kJ_mol": {"100 °C": 187.1, "200 °C": 180.6, "300 °C": 174.1, "400 °C": 167.6}, "paths": [{"whole_spin": "singlet", "tries": 124, "path": "The lowest found. A lower one may exist.", "stages": [{"imaginary_mode_cm-1": "160i", "enthalpy_over_the_free_reactants_at_298_K_kJ_mol": {"ωB97M-V": 170.1, "PW6B95-D3(BJ)": 165.1, "PBE0-D3(BJ)": 162.3, "r²SCAN-D4": 179.6, "range": "17.3 kJ/mol, 10% of their mean size", "signs": "agree"}, "of_which_zero_point_kJ_mol": 7.6, "entropy_at_298_K_J_mol_K": -195.5, "parting": ["Co–C 3.13 Å, order 0.00", "Si–N 1.80 Å, order 0.91"], "forming": ["Co–N 2.00 Å, order 0.57", "Si–C 2.53 Å, order 0.36"], "other_bonds_between_the_two": ["Co–N 2.00 Å, order 0.57"], "charge_on_the_first_reactants_atoms_e": -0.28, "structure_Å": "Co 0.00 0.00 0.00; C -1.97 -1.94 3.10; H -2.86 -2.07 2.48; C -1.91 -2.13 4.48; H -2.75 -2.38 5.13; C -0.56 -1.92 4.91; H -0.19 -1.98 5.94; C 0.21 -1.60 3.79; H 1.29 -1.42 3.80; C -0.66 -1.54 2.64; H -0.31 -1.73 1.62; C 1.62 -0.18 -0.67; O 2.68 -0.27 -1.09; C -0.79 -0.55 -1.49; O -1.32 -0.88 -2.43; N -0.94 2.69 2.03; H -0.55 3.08 1.19; H -1.72 3.25 2.35; Si -0.94 0.96 2.36; N 0.73 0.71 1.73; H 1.28 1.56 1.68; H 1.26 0.00 2.21; N -1.76 0.35 0.89; H -2.34 1.05 0.43; H -2.30 -0.50 1.01; N -1.64 0.99 3.89; H -1.75 0.13 4.42; H -1.54 1.81 4.46"}], "lowest_complexes_found": [{"what": "the products' complex", "enthalpy_over_the_free_reactants_at_298_K_kJ_mol": {"signs": "agree"}, "entropy_at_298_K_J_mol_K": -199.3, "parting": ["Co–C 2.67 Å, order 0.11; summed over that group's 5 donor atoms, 0.20", "Si–N 1.95 Å, order 0.76"], "forming": ["Co–N 1.95 Å, order 0.62", "Si–C 1.96 Å, order 0.88"], "other_bonds_between_the_two": ["Co–N 1.98 Å, order 0.60"], "charge_on_the_first_reactants_atoms_e": -0.06}]}, {"whole_spin": "triplet", "tries": 444, "path": "The lowest that one search found. A lower one may exist.", "another_search": "Those tries were in two searches, and the other's path is 0.6 powers of ten slower at 300 °C in ωB97M-V.", "stages": [{"imaginary_mode_cm-1": "170i", "enthalpy_over_the_free_reactants_at_298_K_kJ_mol": {"ωB97M-V": 144.9, "PW6B95-D3(BJ)": 148.5, "PBE0-D3(BJ)": 147.1, "r²SCAN-D4": 196.5, "range": "51.6 kJ/mol, 32% of their mean size", "signs": "agree"}, "of_which_zero_point_kJ_mol": 0.0, "entropy_at_298_K_J_mol_K": -167.4, "parting": ["Co–C 3.01 Å, order 0.06", "Si–N 1.80 Å, order 0.91"], "forming": ["Co–N 2.08 Å, order 0.46", "Si–C 2.50 Å, order 0.39"], "other_bonds_between_the_two": ["Co–N 2.13 Å, order 0.38"], "charge_on_the_first_reactants_atoms_e": -0.13, "spin_on_them": 1.92, "structure_Å": "Co 0.00 0.00 0.00; C 0.45 -4.53 -2.56; H 0.53 -5.62 -2.56; C 0.86 -3.65 -3.62; H 1.31 -3.96 -4.56; C 0.61 -2.35 -3.22; H 0.78 -1.46 -3.84; C 0.10 -2.36 -1.87; H -0.63 -1.61 -1.53; C -0.06 -3.76 -1.52; H -0.48 -4.15 -0.59; C 0.69 1.31 1.23; O 1.17 2.07 1.91; C -1.29 1.01 -0.92; O -2.02 1.66 -1.50; N 2.90 -2.94 -1.16; H 2.49 -3.57 -1.84; H 3.87 -3.09 -0.96; Si 2.06 -1.63 -0.51; N 1.66 -0.09 -1.33; H 1.41 -0.17 -2.31; H 2.35 0.64 -1.21; N 0.79 -1.76 0.77; H 0.19 -2.57 0.68; H 1.16 -1.71 1.71; N 3.25 -0.88 0.59; H 3.60 -1.47 1.33; H 4.06 -0.47 0.14"}]}], "rates": {"whole_spin": "triplet", "°C": [100, 200, 300, 400], "log10_rate_constant_cm3_per_molecule_and_s": {"ωB97M-V": [-36.0, -31.3, -28.5, -26.5], "PW6B95-D3(BJ)": [-37.1, -31.7, -28.8, -26.7], "PBE0-D3(BJ)": [-36.1, -31.5, -28.7, -26.6], "r²SCAN-D4": [-42.9, -37.0, -33.2, -30.5], "range": [6.9, 5.7, 4.7, 4.0]}, "ωB97M-V_log10_chance_per_collision": [-26.4, -21.8, -19.0, -17.0], "ωB97M-V_limited_at_300_°C_by": "a saddle", "ωB97M-V_tunnelling_factor_at_the_highest_saddle": [1.0, 1.0, 1.0, 1.0]}, "doubts": ["Some of these results are doubtful; see the notes after them."], "notes_on_the_results": {"doubts": ["The highest saddle is also held by another of the model's groups (Co–N 2.13 Å, order 0.38). Unless that is a neighbouring group of the site itself, a surface may not offer it, so the saddle may lie too low.", "Co(NH2)(CO)2 is lower as a singlet in r²SCAN-D4 (4 kJ/mol), but every method's values are for the triplet.", "The rate is the triplet path's, which the reactants in their lowest spins can reach only by a change of spin. That crossing wasn't calculated, and can make it far slower.", "The singlet path, which the reactants enter with no crossing, gives a log10 rate constant of -32.2 at 300 °C in ωB97M-V, which is what would remain if they never crossed on the way in."]}, "run_times": ["search over shapes, conformers and spins, with the learned potential OrbMol-v2, 4 runs (8 to 20 atoms): 37 to 104 s each on 4 vCPUs (AMD EPYC, Intel Xeon).", "ωB97X-D3(BJ) relaxations and vibrations, and single points in four functionals, in PySCF, 3 runs (13 to 20 atoms): 249 to 2,814 s each on 8 vCPUs (AMD EPYC).", "ωB97X-D3(BJ) relaxations and vibrations, and single points in four functionals, in PySCF (8 atoms): 2,355 s on 16 vCPUs (AMD EPYC).", "search for a reaction's path, with the learned potential OrbMol-v2, 4 runs (28 atoms): 1,147 to 3,157 s each on 16 vCPUs (AMD EPYC, Intel Xeon).", "ωB97X-D3(BJ) saddle search and vibrations, and single points in four functionals, in PySCF, 4 runs (28 atoms): 2,980 to 16,532 s each on 32 vCPUs (AMD EPYC, Intel Xeon).", "ωB97X-D3(BJ) relaxation of a complex, its vibrations, and single points in four functionals, in PySCF (28 atoms): 3,674 s on 32 vCPUs (AMD EPYC).", "CCSD(T) in a triple-zeta basis, and MP2 in that and a quadruple-zeta one, in PySCF, 2 runs (15 to 20 atoms): 2,659 to 3,223 s each on 32 vCPUs (AMD EPYC).", "CCSD(T) in a triple-zeta basis, and MP2 in that and a quadruple-zeta one, in PySCF (13 atoms): 657 s on 8 vCPUs (AMD EPYC).", "CCSD(T) in a triple-zeta basis, and MP2 in that and a quadruple-zeta one, in PySCF (8 atoms): 3,688 s on 16 vCPUs (AMD EPYC)."]}